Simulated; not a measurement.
{"material": "R-3 MgTiO₃(10-14) on Pca2₁ ZrO₂(110)", "family": "junctions of semiconductors and insulators", "design": {"substrate": "ZrO2 Pca2_1", "film": "MgTiO3", "fit": 1}, "method": "One abrupt interface between two stoichiometric slabs in vacuum, at 0 K, with the film strained to the substrate. Indices are on the axes of each space group's standard setting. Each crystal was relaxed beforehand in r²SCAN+rVV10 in VASP. The learned potential PET-MAD ranked its faces and endings, and with D3 chose the arrangement, and but for magnetic metals and some other magnets set the film's thinning and inner displacements and each slab's far face, which DFT holds as they are. r²SCAN+rVV10 in our DFT code (PAW, 480 eV, dipole correction) relaxed up to 6 Å on each side of the interface, and the same atoms of each slab alone, for up to three pairs of endings. The values are those of the pair with the highest work of separation less the cost of its two cuts, which is the potential's less what the bare slabs gain in DFT. Band edges are those of the unstrained bulk crystals in HSE06, plus any spin–orbit shift from r²SCAN in VASP, lined up by the atoms' potentials in each slab's middle, and followed to the interface along any field there.", "check_against_measurements": {"summary": "The valence offsets were compared with published measurements on 103 pairs, whatever face was measured, and the conduction offsets on 40, many of them derived from measured gaps. They were 0.91 and 0.93 eV off (root mean square). Half of the valence offsets were within 0.38 eV, but 19 missed by over 1 eV, and the worst by 3.9 eV. Sorted afterwards, those with a face that is said to be made neutral by a partly filled plane, or with a warning of a field, did no better than predicting no change, and those with a gap of over 6 eV were about 1.2 eV off. The work and the dipole are unchecked. About a fifth of the library was added after this comparison: most of its magnets, ordered alloys and semimetals, every crystal of over 24 atoms, and those with Pr, Nd or a noble gas.", "properties": {"valence offset": {"bar": "missed, with a mean error in a change of 0.92 eV, against a bar of 0.35 and 1.76 for predicting no change", "least_change_taken_as_resolved": "0.95 eV"}, "conduction offset": {"bar": "missed, with a mean error in a change of 0.70 eV, against a bar of 0.35 and 1.42 for predicting no change", "least_change_taken_as_resolved": "0.95 eV"}}}, "known_limit": "Our DFT code often warns that a k-mesh, which is shifted off Γ, lacks the crystal's symmetry. For 107 bulk crystals with that warning, the HSE06 gaps were within 0.1 eV of VASP's. Its effect on the slabs is untested.", "warnings": ["Nothing tests how far the two crystals would react in time, or whether this interface could be grown. Other faces, endings or oxygen contents can give very different values."], "caution": "Some of these results are doubtful; see the notes after them.", "substrate": {"formula": "ZrO2", "space_group": "Pca2_1", "lattice_lengths_A": [5.272, 5.064, 5.085], "face": "(110)", "cells_in_the_ending": 1, "outer_planes_before_relaxing": "ZrO₃, Zr at 0.4 Å, O at 0.9 Å, O at 1.3 Å", "on_the_relaxed_bare_face": "each element's outermost atom lies at a depth of 0.0 Å for O and 0.4 Å for Zr", "hse06_gap_eV": 5.5, "r2scan_rvv10_gap_without_spin_orbit_coupling_eV": 4.39, "spin_orbit_coupling_included": true, "bare_ionisation_energy_eV": 6.95, "bare_electron_affinity_eV": 1.45}, "film": {"formula": "MgTiO3", "space_group": "R-3", "lattice_lengths_A": [5.045, 5.045, 13.805], "face": "(10-14)", "cells_in_the_ending": 1, "outer_planes_before_relaxing": "O, O₂ at 0.7 Å, MgTi at 1.1 Å, MgTi at 1.5 Å (the cut goes through a plane of O₂, and leaves it partly filled, with O)", "on_the_relaxed_bare_face": "each element's outermost atom lies at a depth of 0.0 Å for O, 1.0 Å for Ti and 1.1 Å for Mg", "note": "The lattice lengths are the unstrained crystal's, and the bare levels the strained film's.", "hse06_gap_eV": 5.27, "r2scan_rvv10_gap_without_spin_orbit_coupling_eV": 4.02, "spin_orbit_coupling_included": false, "bare_ionisation_energy_eV": 8.45, "bare_electron_affinity_eV": 3.18}, "fit": "1 cell of MgTiO₃(10-14) on 1 of ZrO₂(110), with [1-210] along [001], in 37.2 Å² and 130 atoms; the film is strained by +0.8% and −1.5% in the plane and +0.5% along its normal", "values": {"valence_offset_eV": -0.73, "conduction_offset_eV": -0.96, "work_of_separation_J_per_m2": 1.99, "shortest_distance_across_A": 1.86, "interface_dipole_eV": 0.77, "alignment": "staggered (type II), with the lower conduction edge in MgTiO₃ and the higher valence edge in ZrO₂"}, "standard_errors": {}, "definitions": {"valence_offset_eV": "The film's valence edge less the substrate's.", "conduction_offset_eV": "The film's conduction edge less the substrate's.", "work_of_separation_J_per_m2": "The energy to part the interface into two relaxed slabs, with the film still strained.", "shortest_distance_across_A": "The shortest distance between an atom of the substrate and one of the film.", "interface_dipole_eV": "How far joining raises the film's levels against the substrate's, from where a common vacuum level puts them."}, "search": ["the learned potential PET-MAD, with D3's dispersion, relaxed 64 placings of 2 pairs of endings, and has a work of separation of 2.09 J/m² for this one", "ZrO₂ ends, before relaxing and in one cell of its face, in ZrO₃, Zr at 0.4 Å, O at 0.9 Å, O at 1.3 Å", "MgTiO₃ ends, before relaxing and in one cell of its face, in O, O₂ at 0.7 Å, MgTi at 1.1 Å, MgTi at 1.5 Å (the cut goes through a plane of O₂, and leaves it partly filled, with O)"], "other_endings": ["in the same DFT with ZrO₂ ending in O, Zr₂O at 0.6 Å, O₂ at 0.9 Å, ZrO₃ at 2.4 Å, which ranks 0.32 J/m² behind: valence offset −0.95 eV, conduction offset −1.19 eV, dipole +0.44 eV and work of separation 1.82 J/m², with a bare ionisation energy of 7.05 eV for ZrO₂ and Ti–O nearest across (its joined cell's furthest atom, of Zr, moved 0.52 Å)"], "bonding": "shortest distance across 1.86 Å (Ti–O, the film's atom first); contacts within 1.17 times their covalent radii and 0.7 Å of both atoms' shortest: Ti–O 2.7 per nm² at 1.86 Å, Mg–O 5.4 per nm² at 2.01–2.36 Å, O–Zr 8.1 per nm² at 2.12–2.26 Å", "structure": {"cell_A": [[5.085, 0.0, 0.0], [0.0, 7.31, 0.0], [0.0, 0.0, 50.4]], "symbols": "O O O Zr Zr O O Zr Zr O O O O O O Zr Zr O O Zr Zr O O O O O O Zr Zr O O Zr Zr O O O O O O Zr Zr O O Zr Zr O O O O O O Zr Zr O O Zr Zr O O O O O O Mg Ti Ti Mg O O O O O O Mg Ti Ti Mg O O O O O O Mg Ti Ti Mg O O O O O O Mg Ti Ti Mg O O O O O O Mg Ti Ti Mg O O O O O O Mg Ti Ti Mg O O O O O O Mg Ti Ti Mg O O O", "substrate_atoms": 60, "positions_from_the_learned_potential_A": [[1.22, 3.36, 6.88], [3.44, 0.46, 6.91], [3.85, 3.26, 7.08], [0.04, 4.95, 7.33], [5.02, 1.58, 7.36], [0.86, 6.87, 7.42], [3.31, 5.37, 8.24], [2.55, 3.38, 8.66], [2.57, 7.21, 8.68], [1.28, 1.69, 8.99], [0.77, 4.56, 9.1], [3.85, 1.62, 9.11], [1.26, 6.86, 10.48], [3.26, 3.97, 10.53], [3.81, 6.76, 10.64], [0.03, 1.26, 10.79], [5.07, 5.09, 10.94], [0.71, 3.1, 11.39], [3.25, 1.59, 11.85], [2.55, 6.93, 12.36], [2.55, 3.4, 12.48], [1.27, 5.25, 12.61], [0.71, 0.7, 12.7], [3.81, 5.11, 12.74], [1.27, 3.08, 14.15], [3.25, 0.18, 14.19], [3.81, 2.94, 14.28], [0.01, 4.8, 14.41], [0.01, 1.26, 14.53], [0.71, 6.6, 15.05], [3.25, 5.1, 15.5], [2.55, 3.13, 16.01], [2.55, 6.9, 16.13], [1.27, 1.45, 16.26], [0.71, 4.2, 16.36], [3.81, 1.31, 16.39], [1.27, 6.58, 17.81], [3.25, 3.69, 17.84], [3.81, 6.45, 17.93], [0.01, 0.99, 18.06], [0.01, 4.77, 18.19], [0.71, 2.8, 18.7], [3.24, 1.3, 19.13], [2.54, 6.64, 19.65], [2.55, 3.1, 19.77], [1.28, 4.95, 19.91], [0.71, 0.42, 20.01], [3.83, 4.8, 20.03], [1.3, 2.8, 21.49], [3.25, 7.18, 21.46], [3.85, 2.62, 21.55], [0.01, 4.49, 21.7], [0.04, 0.97, 21.88], [0.69, 6.3, 22.33], [3.24, 4.75, 22.71], [2.65, 2.79, 23.28], [2.51, 6.62, 23.36], [1.29, 1.21, 23.6], [0.82, 3.96, 23.78], [3.8, 0.96, 23.64], [3.98, 3.43, 43.52], [3.09, 6.05, 42.85], [1.64, 2.4, 42.88], [2.56, 0.7, 42.4], [2.62, 4.29, 42.54], [0.0, 2.86, 42.23], [4.88, 6.38, 41.97], [0.8, 4.68, 41.91], [4.41, 1.08, 41.84], [3.48, 3.78, 41.02], [1.47, 7.3, 40.86], [0.65, 2.63, 40.15], [4.16, 6.37, 40.07], [5.03, 4.55, 39.81], [5.03, 0.97, 39.82], [2.47, 6.76, 39.38], [2.47, 3.13, 39.38], [3.33, 1.32, 39.1], [1.76, 5.08, 39.05], [0.93, 0.39, 38.33], [4.02, 3.96, 38.15], [3.18, 6.56, 37.42], [1.62, 3.04, 37.41], [2.47, 1.22, 37.09], [2.47, 4.88, 37.07], [5.01, 3.39, 36.68], [5.01, 7.06, 36.66], [0.78, 5.25, 36.35], [4.3, 1.72, 36.33], [3.46, 4.33, 35.6], [1.47, 0.58, 35.43], [0.64, 3.18, 34.7], [4.16, 6.97, 34.68], [5.01, 5.15, 34.37], [5.01, 1.51, 34.35], [2.47, 0.02, 33.95], [2.46, 3.69, 33.94], [3.32, 1.87, 33.62], [1.75, 5.65, 33.61], [0.92, 0.95, 32.88], [4.02, 4.51, 32.71], [3.18, 7.12, 31.98], [1.62, 3.59, 31.96], [2.47, 1.78, 31.65], [2.47, 5.44, 31.63], [5.01, 3.95, 31.23], [5.01, 0.31, 31.22], [0.78, 5.8, 30.9], [4.3, 2.28, 30.89], [3.47, 4.9, 30.18], [1.46, 1.17, 29.96], [0.64, 3.75, 29.26], [4.16, 0.2, 29.24], [5.01, 5.68, 28.88], [5.05, 2.07, 28.86], [2.51, 0.61, 28.53], [2.46, 4.26, 28.58], [3.29, 2.47, 28.28], [1.77, 6.23, 28.2], [0.87, 1.54, 27.36], [3.99, 5.01, 27.26], [3.17, 0.48, 26.6], [1.49, 4.18, 26.48], [2.5, 2.44, 26.45], [2.6, 5.96, 26.4], [0.01, 4.51, 25.35], [4.89, 0.53, 25.27], [1.2, 6.34, 25.16], [3.74, 3.15, 25.11], [3.81, 5.94, 24.91]], "relaxed_positions_A": [[1.22, 3.36, 6.88], [3.44, 0.46, 6.91], [3.85, 3.26, 7.08], [0.04, 4.95, 7.33], [5.02, 1.58, 7.36], [0.86, 6.87, 7.42], [3.31, 5.37, 8.24], [2.55, 3.38, 8.66], [2.57, 7.21, 8.68], [1.28, 1.69, 8.99], [0.77, 4.56, 9.1], [3.85, 1.62, 9.11], [1.26, 6.86, 10.48], [3.26, 3.97, 10.53], [3.81, 6.76, 10.64], [0.03, 1.26, 10.79], [5.07, 5.09, 10.94], [0.71, 3.1, 11.39], [3.25, 1.59, 11.85], [2.55, 6.93, 12.36], [2.55, 3.4, 12.48], [1.27, 5.25, 12.61], [0.71, 0.7, 12.7], [3.81, 5.11, 12.74], [1.27, 3.08, 14.15], [3.25, 0.18, 14.19], [3.81, 2.94, 14.28], [0.01, 4.8, 14.41], [0.01, 1.26, 14.53], [0.71, 6.6, 15.05], [3.25, 5.1, 15.5], [2.55, 3.13, 16.01], [2.55, 6.9, 16.13], [1.27, 1.45, 16.26], [0.71, 4.2, 16.36], [3.81, 1.31, 16.39], [1.27, 6.58, 17.81], [3.25, 3.69, 17.84], [3.81, 6.45, 17.93], [0.01, 0.99, 18.06], [0.01, 4.77, 18.19], [0.71, 2.8, 18.7], [3.24, 1.3, 19.13], [2.54, 6.64, 19.65], [2.55, 3.1, 19.78], [1.28, 4.95, 19.91], [0.71, 0.41, 20.01], [3.84, 4.8, 20.03], [1.3, 2.8, 21.49], [3.25, 7.18, 21.46], [3.85, 2.61, 21.56], [0.01, 4.49, 21.7], [0.03, 0.96, 21.89], [0.69, 6.29, 22.33], [3.24, 4.75, 22.71], [2.65, 2.79, 23.28], [2.51, 6.62, 23.36], [1.3, 1.2, 23.59], [0.82, 3.96, 23.78], [3.8, 0.96, 23.65], [3.98, 3.44, 43.54], [3.09, 6.06, 42.87], [1.64, 2.41, 42.9], [2.56, 0.71, 42.41], [2.62, 4.3, 42.56], [0.0, 2.87, 42.25], [4.88, 6.4, 41.98], [0.8, 4.69, 41.93], [4.41, 1.09, 41.86], [3.48, 3.79, 41.04], [1.47, 7.31, 40.88], [0.65, 2.64, 40.16], [4.16, 6.38, 40.09], [5.03, 4.56, 39.83], [5.03, 0.98, 39.83], [2.47, 6.77, 39.4], [2.48, 3.14, 39.4], [3.33, 1.33, 39.12], [1.76, 5.09, 39.06], [0.93, 0.4, 38.35], [4.02, 3.97, 38.17], [3.18, 6.57, 37.44], [1.62, 3.05, 37.42], [2.47, 1.23, 37.11], [2.47, 4.89, 37.09], [5.02, 3.4, 36.69], [5.01, 7.07, 36.68], [0.78, 5.26, 36.36], [4.3, 1.73, 36.35], [3.46, 4.34, 35.62], [1.47, 0.59, 35.45], [0.64, 3.2, 34.72], [4.16, 6.98, 34.7], [5.02, 5.16, 34.39], [5.01, 1.52, 34.37], [2.47, 0.03, 33.97], [2.46, 3.7, 33.96], [3.32, 1.88, 33.64], [1.76, 5.66, 33.63], [0.92, 0.96, 32.89], [4.02, 4.52, 32.73], [3.18, 7.13, 31.99], [1.62, 3.6, 31.98], [2.47, 1.79, 31.66], [2.47, 5.45, 31.65], [5.02, 3.96, 31.25], [5.01, 0.32, 31.23], [0.78, 5.81, 30.92], [4.3, 2.29, 30.91], [3.47, 4.91, 30.19], [1.46, 1.17, 29.97], [0.64, 3.76, 29.26], [4.16, 0.21, 29.24], [5.01, 5.69, 28.89], [5.05, 2.08, 28.87], [2.51, 0.61, 28.54], [2.47, 4.26, 28.6], [3.29, 2.47, 28.28], [1.77, 6.22, 28.2], [0.86, 1.54, 27.36], [3.99, 5.01, 27.26], [3.16, 0.48, 26.6], [1.49, 4.17, 26.49], [2.5, 2.43, 26.45], [2.6, 5.96, 26.41], [0.02, 4.52, 25.36], [4.89, 0.52, 25.28], [1.19, 6.33, 25.17], [3.73, 3.16, 25.1], [3.8, 5.94, 24.91]], "largest_force_eV_per_A": 0.075}, "notes_on_the_results": {"warnings": ["MgTiO₃'s bare levels, and so the dipole, are those of its partly filled plane, and may be far from a real surface's. So may the line-up, where the crystals hardly bond."]}, "run_times": ["structure search with the learned potential PET-MAD and D3 (130 atoms): 434 s on 16 vCPUs (Intel Xeon).", "r²SCAN+rVV10 potentials and edges of a bulk crystal in our DFT code, 2 runs (10 to 12 atoms): 5 to 8 s each on 16 vCPUs (AMD EPYC, Intel Xeon).", "HSE06 band edges of a bulk crystal in our DFT code, 2 runs (10 to 12 atoms): 7 to 8 s each on 16 vCPUs (AMD EPYC).", "r²SCAN+rVV10 relaxation of a slab in our DFT code, 5 runs (60 to 130 atoms): 33 to 326 s each on 16 vCPUs (AMD EPYC, Intel Xeon).", "r²SCAN+rVV10 single point of a slab in our DFT code, 5 runs (60 to 130 atoms): 21 to 129 s each on 16 vCPUs (AMD EPYC, Intel Xeon)."]}